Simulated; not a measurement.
{"formula": "K3Ag2O4", "space_group": "Cmcm", "property": "magnetic ground state among collinear orders", "method": {"name": "r²SCAN", "program": "dft", "known_error": "On insulators without a U in our tests, it told rightly whether a magnet has a net moment or is an antiferromagnet in 124 of 135, missed measured ordered moments by 0.4 μB on average, and gave an order to 9 of 22 that really have none. Its competing phases and elements may have used any of our builds. Put on one zero, their energies agreed within 0.13 meV per atom in nine of ten, but about one magnetic run in fifty ended in another state."}, "notes": ["The moments are spins alone, and a site's is that within a sphere whose radius is about 0.4 of its atom's shortest bond.", "A label such as Ag2 counts that element's sites, in the structure's order."], "caution": "Some of these results are doubtful; see the notes after them.", "values": {"magnetic_order": "antiferromagnetic", "kind_of_order_is_decided_in_this_method": true, "net_moment_μB_per_formula_unit": 0.0, "site_moments_μB": {"Ag2": [0.37, -0.37], "O": [0.16, -0.16]}, "list_of_orders": [{"order": "the ground state's order (spins opposed in half of the Ag2–Ag2 pairs at 5.51 Å and all at 6.07 Å)", "energy_meV_per_magnetic_atom": -21}, {"order": "spins opposed in all of the Ag2–Ag2 pairs at 5.51 Å and all at 6.07 Å", "energy_meV_per_magnetic_atom": -18.7}, {"order": "spins opposed in none of the Ag2–Ag2 pairs at 5.51 Å and all at 6.07 Å", "energy_meV_per_magnetic_atom": -18.7}, {"order": "spins opposed in half of the Ag2–Ag2 pairs at 5.51 Å and half at 6.07 Å", "energy_meV_per_magnetic_atom": -12.3}, {"order": "parallel spins", "energy_meV_per_magnetic_atom": 0}]}, "structure": {"cell": {"a": 6.241, "b": 9.091, "c": 11.846}, "sites": [["K", "4c", 0, 0.3122, 0.25], ["K", "8f", 0, 0.3502, 0.5638], ["Ag", "4a", 0, 0, 0], ["Ag", "4c", 0, 0.9263, 0.25], ["O", "16h", 0.2183, 0.0781, 0.6088]], "relaxed_in": "r²SCAN", "starting_structure": "a guess, made by putting other elements into another crystal's structure, and relaxing or resizing it with learned potentials"}, "ground_state": {"method": "r²SCAN", "program": "dft", "energy_above_hull_meV_per_atom": 0}, "notes_on_the_results": {"notes": ["By their coarse meshes of k-points, the list's energies can be several meV off.", "Spins are opposed in half of the Ag2–Ag2 pairs at 5.51 Å and in all at 6.07 Å. The spins form alternating (112) layers, 3.9 Å apart.", "This is the lowest state found from ten collinear starts. The list's distances and energies, per magnetic atom, are from rougher runs with fewer k-points, on the structure relaxed from parallel spins. With the full k-points, and relaxed only where that promised a gain, this state lies 21 meV per magnetic atom below parallel spins. Relaxing this order promised next to no gain, so its structure is the one to which the parallel start relaxed. The list leaves out further states, from −9.6 up. The atoms that count as magnetic here are half of the Ag.", "Without a U, the gap in r²SCAN of a compound with moments on an open d shell can be several times too narrow."]}}